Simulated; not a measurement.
{"series": "Reactions of BHCl2 in the gas: exchange at B–Cl", "what_changes": "the other molecule", "about": "These values are gathered from the members' own records, and the series may have further members that aren't given here. A pair of members is compared in the methods that have both. The methods disagree on it if two put it in opposite orders, each by more than any stated margin, and it's otherwise too close to tell if one is within that margin. Signs are counted likewise. A percentage is null where the mean size is within the margin. Agreement between methods doesn't show that they're right.", "quantities": [{"quantity": "the reaction's enthalpy at 298 K, in kJ/mol", "methods_and_checks": ["Single points in def2-TZVPD in PySCF, on ωB97X-D3(BJ) structures (or in a few cases ωB97X-V's) that the learned potential OrbMol-v2 proposed, with harmonic thermal terms. Each is one reaction of free molecules in the gas, which was listed by rule, and the pair may react faster in another way. Against measurements on small molecules, ωB97M-V missed three of our five marks. Its reaction enthalpies are off by 7 kJ/mol on average (8%) in 27 cases with no transition metal, which passed, and by 20 (24%) in 14 with one, which missed. Its 16 rates of abstraction are off threefold on average, which passed. Its 12 other rates are off twentyfold, and their changes between like cases by 106%, which missed. The worst are its only two of transition metals: Ti(NMe2)4 with NH3 is ten million times too slow, for no known reason, and Fe(CO)4 with H2, which changes spin, 20,000 times too fast. Its 20 activation energies are off by 7 kJ/mol (42%), which missed. In that order CCSD(T), which lacks that Ti case, is off by 6%, 16%, elevenfold, eightfold and 21%. Four more cases have no calculated rate. Nearly all the rates are of silanes and germanes, and none is of Mo, W, Ru, Rh or Ir, nor of an exchange between centres, a silylation, an addition to an oxo or a transfer of O."], "members": [{"member": "BHCl2 + AlH3 → BH2Cl + AlH2Cl", "note": "Its own record has doubts.", "ωB97M-V": -73.5, "PW6B95-D3(BJ)": -72.7, "PBE0-D3(BJ)": -70.2, "r²SCAN-D4": -72.9}, {"member": "BHCl2 + BH3 → BH2Cl + BH2Cl", "ωB97M-V": -9.3, "PW6B95-D3(BJ)": -11.0, "PBE0-D3(BJ)": -10.0, "r²SCAN-D4": -8.9}, {"member": "BHCl2 + H2 → BH2Cl + HCl", "ωB97M-V": 77.3, "PW6B95-D3(BJ)": 80.6, "PBE0-D3(BJ)": 79.3, "r²SCAN-D4": 86.2}, {"member": "BHCl2 + SiH4 → BH2Cl + SiH3Cl", "ωB97M-V": 2.8, "PW6B95-D3(BJ)": 4.5, "PBE0-D3(BJ)": 6.2, "r²SCAN-D4": 7.2}], "agreement": {"margin": 4.0, "all methods": {"on_each_member's_sign": {"agree": 3, "disagree": 0, "too_close_to_tell": 1}, "on_each_pair's_order": {"agree": 6, "disagree": 0}}, "PW6B95-D3(BJ) against ωB97M-V": {"on_each_member's_sign": {"agree": 3, "disagree": 0, "too_close_to_tell": 1}, "on_each_pair's_order": {"agree": 6, "disagree": 0}, "mean_difference": 1.02, "mean_absolute_difference_as_percent_of_the_mean_size": 4.6, "mean_absolute_difference_in_changes_between_members_as_percent_of_their_mean_size": 3.4}, "PBE0-D3(BJ) against ωB97M-V": {"on_each_member's_sign": {"agree": 3, "disagree": 0, "too_close_to_tell": 1}, "on_each_pair's_order": {"agree": 6, "disagree": 0}, "mean_difference": 2.0, "mean_absolute_difference_as_percent_of_the_mean_size": 5.8, "mean_absolute_difference_in_changes_between_members_as_percent_of_their_mean_size": 2.9}, "r²SCAN-D4 against ωB97M-V": {"on_each_member's_sign": {"agree": 3, "disagree": 0, "too_close_to_tell": 1}, "on_each_pair's_order": {"agree": 6, "disagree": 0}, "mean_difference": 3.58, "mean_absolute_difference_as_percent_of_the_mean_size": 8.8, "mean_absolute_difference_in_changes_between_members_as_percent_of_their_mean_size": 6.3}}}, {"quantity": "the enthalpy of the fastest path's highest saddle over the free reactants at 298 K, in kJ/mol", "methods_and_checks": ["Single points in def2-TZVPD in PySCF, on ωB97X-D3(BJ) structures (or in a few cases ωB97X-V's) that the learned potential OrbMol-v2 proposed, with harmonic thermal terms. Each is one reaction of free molecules in the gas, which was listed by rule, and the pair may react faster in another way. Against measurements on small molecules, ωB97M-V missed three of our five marks. Its reaction enthalpies are off by 7 kJ/mol on average (8%) in 27 cases with no transition metal, which passed, and by 20 (24%) in 14 with one, which missed. Its 16 rates of abstraction are off threefold on average, which passed. Its 12 other rates are off twentyfold, and their changes between like cases by 106%, which missed. The worst are its only two of transition metals: Ti(NMe2)4 with NH3 is ten million times too slow, for no known reason, and Fe(CO)4 with H2, which changes spin, 20,000 times too fast. Its 20 activation energies are off by 7 kJ/mol (42%), which missed. In that order CCSD(T), which lacks that Ti case, is off by 6%, 16%, elevenfold, eightfold and 21%. Four more cases have no calculated rate. Nearly all the rates are of silanes and germanes, and none is of Mo, W, Ru, Rh or Ir, nor of an exchange between centres, a silylation, an addition to an oxo or a transfer of O."], "members": [{"member": "BHCl2 + H2 → BH2Cl + HCl", "ωB97M-V": 142.8, "PW6B95-D3(BJ)": 137.9, "PBE0-D3(BJ)": 123.0, "r²SCAN-D4": 126.7}, {"member": "BHCl2 + SiH4 → BH2Cl + SiH3Cl", "ωB97M-V": 81.3, "PW6B95-D3(BJ)": 74.0, "PBE0-D3(BJ)": 68.7, "r²SCAN-D4": 75.8}], "agreement": {"margin": 4.0, "all methods": {"on_each_member's_sign": {"agree": 2, "disagree": 0}, "on_each_pair's_order": {"agree": 1, "disagree": 0}}, "PW6B95-D3(BJ) against ωB97M-V": {"on_each_member's_sign": {"agree": 2, "disagree": 0}, "on_each_pair's_order": {"agree": 1, "disagree": 0}, "mean_difference": -6.1, "mean_absolute_difference_as_percent_of_the_mean_size": 5.4, "mean_absolute_difference_in_changes_between_members_as_percent_of_their_mean_size": 3.9}, "PBE0-D3(BJ) against ωB97M-V": {"on_each_member's_sign": {"agree": 2, "disagree": 0}, "on_each_pair's_order": {"agree": 1, "disagree": 0}, "mean_difference": -16.2, "mean_absolute_difference_as_percent_of_the_mean_size": 14.5, "mean_absolute_difference_in_changes_between_members_as_percent_of_their_mean_size": 11.7}, "r²SCAN-D4 against ωB97M-V": {"on_each_member's_sign": {"agree": 2, "disagree": 0}, "on_each_pair's_order": {"agree": 1, "disagree": 0}, "mean_difference": -10.8, "mean_absolute_difference_as_percent_of_the_mean_size": 9.6, "mean_absolute_difference_in_changes_between_members_as_percent_of_their_mean_size": 17.2}}}]}